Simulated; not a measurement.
{"subject": "a clean grain boundary", "material": "Al3Sc (L12)", "boundary": "Σ3 (110)/(114)[1-10] asymmetric tilt boundary", "method": "Plane-wave PAW DFT in our DFT code, at 0 K, without vibrations or spin–orbit coupling. The cell is a periodic bicrystal of 200 atoms, with two equivalent boundaries about 12 Å apart. r²SCAN relaxed its atoms (to 0.01 eV/Å, from a shaken start in place of the program's test for saddles) and its third vector, with the other two held at r²SCAN's bulk lattice. The boundary's energy is the bicrystal's excess over the perfect crystal, on the same k-points in the plane. The work of separation is the energy to part one boundary into two faces in the same repeat, so it has no plastic work and no larger reconstruction. The faces are as the cut leaves them, and may keep part of the boundary. r²SCAN relaxed the faces on a coarser mesh, and their energy is on the bicrystal's. The values in PBEsol and RPBE are single points on r²SCAN's structures, scaled evenly to each method's own bulk volume. The bicrystal's mesh has 24 k-points, a Gaussian smearing of 0.15 eV is extrapolated to none, and the smooth cutoff's middle is 450 eV in r²SCAN, 450 eV in PBEsol and 450 eV in RPBE. The search for lower electronic states was on for these energies.", "search": "Potentials only proposed the structures. 1,177 trials, many with annealing, varied the grains' slide and the boundary's number of atoms, in repeats of up to 2 coincidence cells, at the crystal's own composition. Most ran on the learned potential NEP89, and the learned potential PET-MAD ranked the best. The first two searches, which were independent, ended on the same energy. r²SCAN relaxed 6 candidates, and this is the lowest that ended soundly, or the simplest within 0.003 J/m² plus 0.7% of it. The cut is the weakest that the potential found among 142 flat and wavy ones, with the two weakest compared in r²SCAN.", "lab_check": "Our energies of conducting compounds' boundaries have no lab check, as we found no usable measurement.", "our_tests": "These are of samples from all our crystals. Of 62 boundaries searched again, about three times as long and from other seeds, 4 fell by 3 to 5% in energy and no other by over 1%. In 30, grains 1.7 times as thick changed the energy by 1.3% on average (at most 6.5%), and the excess volume by 0.03 Å (10% of its mean). Relaxing 13 again, with no symmetry and the program's own tolerances and test for saddles, left 12 within 0.5%, while one grain of the other transformed. On six, VASP's r²SCAN was within 3% of our DFT code's in the work of separation, and in the energy within 4%, or 0.003 J/m² for a twin of 0.02.", "doubts": ["Its work of separation is an upper bound, as a larger repeat or a further search may find a weaker cut.", "Some of these results are doubtful; see the notes after them."], "geometry": {"disorientation_deg": 60.0, "lower_grain's_directions": {"x": "[1-10]", "y": "[00-1]"}, "r²SCAN_lattice_constants_A": [4.087, 4.087, 4.087], "in_series": ["the misorientation of the (111) twin, on other planes through [1-10], at 35.3° (the plane's inclination to (111))"]}, "boundary_energy_J_m2": {"r²SCAN": 0.675, "PBEsol": 0.642, "RPBE": 0.553}, "work_of_separation_J_m2": {"r²SCAN": 2.47, "PBEsol": 2.64, "RPBE": 2.11}, "agreement": "The methods agree on the sign of the boundary's energy, and span 18% of r²SCAN's value. The methods agree on the sign of the work of separation, and span 21% of r²SCAN's value.", "r²SCAN_form": {"about": "A bond joins unlike atoms within 3.61 Å, so any between like atoms go uncounted. An atom is disturbed if its nearest shells, of twelve or more atoms, lie, as a root mean square, over a tenth of the shortest bond from their places in either grain. A hole's radius is the distance from its middle to the nearest nucleus. Counts are for one boundary.", "excess_volume_A3_per_A2": 0.31, "repeat_in_coincidence_cells": 2, "repeat's_area_A2": 141.7, "the_boundary's_plane_is": "no mirror or glide plane", "disturbed_atoms_per_nm2": 28.2, "net_bonds_missing_per_nm2": 7.1, "bonds_cut_in_separation_per_nm2": 20.5, "shortest_distances_A": {"bicrystal": {"Al–Al": 2.71, "Al–Sc": 2.78, "Sc–Sc": 2.96}, "bulk": {"Al–Al": 2.89, "Al–Sc": 2.89, "Sc–Sc": 4.09}}, "roomiest_hole's_radius_A": {"bicrystal": 2.19, "bulk": 2.04}}, "r²SCAN_sites": {"about": "The 12 most disturbed of the boundary's unlike sites, and then the bulk's.", "columns": ["element", "height_over_the_boundary_A", "in_each_repeat", "bonds", "shortest_bond_A", "mean_bond_A", "voronoi_volume_A3", "bader_charge_e"], "rows": [["Sc", -0.08, 1, 9, 2.79, 3.09, 20.6, 1.32], ["Al", 1.14, 1, 4, 2.79, 3.01, 18.4, -0.53], ["Al", 1.0, 1, 3, 2.95, 3.05, 19.0, -0.25], ["Al", 1.01, 1, 3, 3.0, 3.06, 19.0, -0.28], ["Al", 1.03, 1, 3, 3.01, 3.05, 19.0, -0.27], ["Al", 0.09, 1, 4, 2.89, 2.96, 19.5, -0.51], ["Al", 0.14, 1, 4, 2.86, 2.94, 19.3, -0.49], ["Al", -0.64, 1, 5, 2.78, 2.97, 17.3, -0.59], ["Al", -0.64, 1, 4, 2.8, 2.87, 16.9, -0.51], ["Al", -0.64, 1, 4, 2.8, 2.87, 17.0, -0.52], ["Al", -0.64, 1, 4, 2.8, 2.87, 16.9, -0.55], ["Sc", 0.86, 1, 12, 2.82, 2.88, 17.0, 1.27], ["Sc", "bulk", null, 12, 2.89, 2.89, 17.1, 1.26], ["Al", "bulk", null, 4, 2.89, 2.89, 17.1, -0.42]]}, "r²SCAN_other_forms": [{"repeat_in_coincidence_cells": 2, "boundary_energy_J_m2": 0.678, "excess_volume_A3_per_A2": 0.34}, {"repeat_in_coincidence_cells": 1, "boundary_energy_J_m2": 0.692, "excess_volume_A3_per_A2": 0.1}], "r²SCAN_structure": {"about": "The relaxed bicrystal, in Cartesian Å. One boundary lies at z = 12.35, and the other at about 0.", "cell": [[11.559, 0.0, 0.0], [0.0, 12.26, 0.0], [0.015, -6.127, 24.702]], "atoms": ["Al 2.85 10.29 0.23", "Al 8.62 10.27 0.23", "Al 0.02 10.28 0.23", "Al 5.79 10.34 0.24", "Al 8.62 2.19 0.41", "Al 5.85 2.27 0.41", "Al 2.80 2.20 0.42", "Al 0.05 2.19 0.42", "Al 7.18 8.10 1.42", "Al 1.43 8.13 1.45", "Sc 4.32 8.13 1.51", "Sc 10.10 8.08 1.51", "Al 7.22 0.05 1.74", "Al 1.43 0.03 1.74", "Sc 4.33 0.08 1.75", "Sc 10.11 0.03 1.76", "Al 1.41 4.15 1.80", "Al 7.25 4.10 1.85", "Sc 10.11 4.07 1.87", "Sc 4.30 4.05 1.89", "Al 5.79 6.14 3.05", "Al 5.78 10.19 3.07", "Al 2.88 10.20 3.08", "Al 11.56 10.18 3.08", "Al 8.66 10.18 3.09", "Al 2.88 6.15 3.11", "Al 11.54 6.14 3.13", "Al 8.67 6.14 3.15", "Al 11.56 2.05 3.24", "Al 8.66 2.06 3.25", "Al 2.87 2.06 3.25", "Al 5.79 2.06 3.26", "Al 4.33 8.17 4.50", "Al 10.11 8.17 4.53", "Sc 1.44 8.17 4.54", "Sc 7.22 8.16 4.55", "Sc 1.44 0.00 4.60", "Sc 7.23 -0.01 4.60", "Al 4.33 -0.01 4.62", "Al 10.11 -0.02 4.62", "Sc 1.44 4.11 4.65", "Al 4.33 4.11 4.69", "Sc 7.23 4.11 4.70", "Al 10.11 4.10 4.70", "Al 2.89 10.21 6.00", "Al 5.77 10.21 6.00", "Al 11.56 10.20 6.01", "Al 8.67 10.20 6.01", "Al 2.88 6.13 6.06", "Al 11.56 6.13 6.06", "Al 5.78 6.13 6.06", "Al 8.68 6.13 6.07", "Al 2.89 2.06 6.11", "Al 11.56 2.06 6.12", "Al 5.78 2.05 6.12", "Al 8.67 2.05 6.12", "Al 1.44 8.16 7.42", "Sc 4.33 8.15 7.43", "Al 7.22 8.15 7.43", "Sc 10.12 8.15 7.47", "Al 1.45 0.02 7.51", "Al 7.23 0.01 7.51", "Sc 10.12 0.00 7.53", "Sc 4.33 0.01 7.53", "Sc 4.34 4.10 7.57", "Sc 10.12 4.09 7.59", "Al 1.45 4.09 7.59", "Al 7.22 4.09 7.62", "Al 5.77 -2.06 8.87", "Al 8.69 -2.06 8.87", "Al 2.90 -2.06 8.88", "Al 11.56 -2.05 8.88", "Al 2.89 6.12 8.97", "Al 0.02 6.12 8.99", "Al 8.68 6.11 9.01", "Al 2.89 2.08 9.04", "Al 11.56 2.08 9.04", "Al 8.67 2.06 9.05", "Al 5.78 2.07 9.05", "Al 5.77 6.12 9.07", "Sc 7.26 8.21 10.23", "Sc 1.44 8.19 10.26", "Al 4.31 8.16 10.27", "Al 10.15 8.11 10.33", "Sc 1.45 -0.03 10.37", "Sc 7.23 -0.08 10.37", "Al 10.12 -0.03 10.38", "Al 4.34 -0.05 10.38", "Sc 1.46 4.18 10.62", "Sc 7.24 4.13 10.62", "Al 10.13 4.13 10.67", "Al 4.37 4.16 10.70", "Al 8.76 -2.20 11.71", "Al 11.51 -2.19 11.71", "Al 5.71 -2.27 11.71", "Al 2.93 -2.19 11.71", "Al 5.77 1.92 11.89", "Al 11.54 1.98 11.89", "Al 2.94 1.99 11.89", "Al 8.70 1.97 11.90", "Sc 5.76 6.69 12.27", "Al 0.02 6.97 12.43", "Al 8.71 7.04 12.44", "Al 2.84 7.08 12.49", "Sc 4.34 -0.27 13.21", "Sc 10.12 -0.23 13.21", "Al 1.45 -0.15 13.25", "Al 7.23 -0.17 13.25", "Al 2.92 4.41 13.35", "Al 8.62 4.40 13.36", "Al 0.07 4.36 13.38", "Al 5.84 4.18 13.49", "Al 4.34 -3.12 14.00", "Sc 7.24 -3.07 14.03", "Al 10.12 -3.06 14.04", "Sc 1.43 -3.05 14.05", "Al 8.66 1.77 14.63", "Al 0.04 1.78 14.63", "Al 2.89 1.77 14.63", "Al 5.81 1.73 14.65", "Al 7.21 6.42 14.92", "Al 1.43 6.45 14.93", "Sc 10.13 6.46 14.94", "Sc 4.31 6.44 14.98", "Al 5.78 -1.04 15.56", "Al 8.68 -1.02 15.56", "Al 2.90 -1.02 15.56", "Al 11.56 -1.01 15.56", "Al 10.13 3.76 15.94", "Al 4.35 3.73 15.97", "Sc 1.47 3.78 16.01", "Sc 7.25 3.75 16.05", "Al 8.67 -3.76 16.44", "Al 5.79 -3.75 16.44", "Al 2.89 -3.74 16.44", "Al 11.56 -3.75 16.45", "Al 1.45 1.03 17.00", "Al 7.24 1.03 17.00", "Sc 10.12 1.03 17.00", "Sc 4.34 1.01 17.02", "Al 8.69 5.80 17.39", "Al 11.56 5.80 17.39", "Al 5.79 5.80 17.39", "Al 2.89 5.81 17.41", "Sc 7.23 -1.70 17.95", "Sc 1.45 -1.70 17.95", "Al 10.12 -1.70 17.96", "Al 4.34 -1.72 17.96", "Al 2.89 3.07 18.41", "Al 11.57 3.07 18.41", "Al 5.79 3.07 18.41", "Al 8.68 3.07 18.42", "Al 7.23 -4.41 18.86", "Al 1.45 -4.42 18.87", "Sc 10.12 -4.43 18.88", "Sc 4.34 -4.43 18.88", "Al 8.68 0.33 19.42", "Al 5.78 0.33 19.43", "Al 0.01 0.33 19.43", "Al 2.89 0.33 19.44", "Sc 7.23 5.13 19.81", "Sc 1.45 5.10 19.82", "Al 4.34 5.11 19.82", "Al 10.12 5.10 19.83", "Al 11.57 -2.38 20.38", "Al 8.68 -2.38 20.38", "Al 5.79 -2.37 20.38", "Al 2.91 -2.37 20.38", "Sc 4.33 2.38 20.77", "Sc 10.11 2.35 20.81", "Al 7.22 2.40 20.85", "Al 1.45 2.38 20.88", "Al 11.57 -5.12 21.26", "Al 8.68 -5.11 21.26", "Al 2.89 -5.11 21.26", "Al 5.79 -5.08 21.26", "Sc 7.26 -0.31 21.84", "Sc 1.45 -0.32 21.89", "Al 10.14 -0.31 21.89", "Al 4.36 -0.29 21.91", "Al 5.76 4.40 22.17", "Al 8.68 4.37 22.19", "Al 11.53 4.36 22.20", "Al 2.92 4.36 22.20", "Sc 10.14 -3.08 22.78", "Al 1.45 -3.07 22.78", "Sc 4.33 -3.06 22.79", "Al 7.23 -3.00 22.83", "Al 5.73 1.95 23.34", "Al 11.51 1.77 23.45", "Al 2.96 1.73 23.46", "Al 8.65 1.72 23.48", "Al 4.34 6.31 23.57", "Al 10.12 6.28 23.57", "Sc 1.45 6.37 23.61", "Sc 7.24 6.40 23.61", "Al 8.73 -0.94 24.33", "Al 2.86 -0.91 24.39", "Al 11.56 -0.84 24.39", "Sc 5.82 -0.55 24.55"]}, "notes_on_the_results": {"doubts": ["Few or none of the search's random starts led straight to this form, so a lower one may well exist."]}, "run_times": ["search for the boundary's low forms, on the learned potential NEP89 (in LAMMPS) and the learned potential PET-MAD, 2 runs: 1,267 to 1,307 s each on 16 vCPUs (AMD EPYC).", "r²SCAN relaxation of the bulk, in our DFT code (4 atoms): 14 s on 16 vCPUs (AMD EPYC).", "r²SCAN relaxation of one form of the boundary, with single points of it and of the perfect crystal, in our DFT code, 5 runs (132 to 240 atoms): 273 to 555 s each on 32 vCPUs (AMD EPYC, Intel Xeon).", "r²SCAN relaxation of one form of the boundary, with single points of it and of the perfect crystal, in our DFT code (112 atoms): 295 s on 16 vCPUs (AMD EPYC).", "r²SCAN single points of the bicrystal and the perfect crystal, in our DFT code, 3 runs (132 to 216 atoms): 1,529 to 3,083 s each on 32 vCPUs (Intel Xeon).", "search for the weakest cut, on the learned potential PET-MAD (200 atoms): 240 s on 16 vCPUs (AMD EPYC).", "r²SCAN relaxation and single point of the cleaved cell, in our DFT code, 2 runs (200 atoms): 1,675 to 1,967 s each on 32 vCPUs (AMD EPYC).", "PBEsol relaxation of the bulk, in our DFT code (4 atoms): 10 s on 16 vCPUs (AMD EPYC).", "PBEsol single points of the bicrystal and the perfect crystal, in our DFT code (200 atoms): 286 s on 32 vCPUs (AMD EPYC).", "PBEsol single point of the cleaved cell, in our DFT code (200 atoms): 522 s on 32 vCPUs (AMD EPYC).", "RPBE relaxation of the bulk, in our DFT code (4 atoms): 14 s on 16 vCPUs (AMD EPYC).", "RPBE single points of the bicrystal and the perfect crystal, in our DFT code (200 atoms): 473 s on 32 vCPUs (AMD EPYC).", "RPBE single point of the cleaved cell, in our DFT code (200 atoms): 756 s on 32 vCPUs (AMD EPYC)."]}